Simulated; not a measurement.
{"series": "Thermal ALD from Rh(acac)(cod) and O2 and then H2", "what_changes": "the film or its face", "about": "These values are gathered from the members' own records, and the series may have further members that aren't given here. A pair of members is compared in the methods that have both. The methods disagree on it if two put it in opposite orders, each by more than any stated margin, and it's otherwise too close to tell if one is within that margin. Signs are counted likewise. A percentage is null where the mean size is within the margin. Agreement between methods doesn't show that they're right.", "quantities": [{"quantity": "the lowest temperature at which the film grows, limited or not, in K", "methods_and_checks": ["Our own mean-field simulations of thermal ALD on one face of the film, every 25 °C from 50 to 650 °C, with rate constants from plane-wave DFT: rev-vdW-DF2's structures and vibrations, and each functional's single points. Doses are 10 Pa of the precursor for 2 s and 100 Pa of each co-reactant for 10 s. optB88-vdW is close kin to rev-vdW-DF2, and RPBE has no dispersion, which can give a molecule a false barrier to landing. The model has only the film's own surface and buries free carbon only where a quantity says so, so it can miss the decomposition that ends a real window. It assumes that by-products never return, so that an uphill cycle can run, that a dose of Si or B limits itself, and that just one layer of a compound film can react in a cycle, and mixes freely. It also assumes that H and a co-reactant's own species don't crowd the precursor's, though in DFT's layers they do. Many windows rest on that, so a note gives rev-vdW-DF2's value with shared crowding where it differs. Each cycle has its own list of steps, whose choice can change a carbon-bearing precursor's growth hundreds of times, and decide whether there is any. A full layer can jam, since a step's products need their whole size in it, which can give a false lack of growth. Growth can be very sensitive to those sizes: making one residue 7% smaller cut one cycle's a hundredfold, and giving fragments that differ only in H their own sizes, in place of one, moved some onsets by over 200 K, in several functionals alike. Growth counts as the film's where it's near its composition, the precursor doesn't go on depositing with its residues, and no one foreign solid stays favoured, with over one atom a nm² of its foreign elements on the face, through all the doses (in unlimited growth, the precursor's) of the last cycle, or of most of the last ones where they swing. One usually is after some dose, so a real film may be impure. Growth doesn't count as self-limited where a longer dose of the precursor, or of a co-reactant with Al or Zn, was found to raise the deposit steeply, to several layers. All four functionals put every checked deposition from a halide, a carbonyl or RuO4 too far uphill, by about half of its enthalpy's mean size, so a lack of growth, or etching, may be false even where they agree. This model missed our pass mark against published processes (70% of each outcome right, and temperatures within 50 K, better than guessing their median and 75% in order). So did an earlier version, whose cases guided its changes. It ran at its own doses, on flat faces, and is fitted to no case, but wasn't built blind to any. Growth counted, self-limited or not, at any temperature that the paper tried, unless one foreign solid stayed favoured. The figures are rev-vdW-DF2's. Its new cases are too few for a pass. Of 6 processes that grew the metal, it grew it in 3, but all of those are just old cases with one more dose. In 6 that grew an oxide or a nitride, it grew no metal, but nothing else either. For 7 precursors, its temperatures of decomposition were a mean 219 K from the published ones (42% of the absolute temperature; +162 K with its sign), or 120 K (23%; +40 K) if their carbon can become graphite, against 85 K for guessing their median. Many of the published ones are only upper bounds, and one is disputed. On the old cases, which are no test of the changes, it grew the metal in 19 of the 24 that did (RPBE in 4, and rev-vdW-DF2 in 2 if every adsorbate crowds every other), and wrongly in 3 of the 11 that didn't. It was off by 78 K (16%; +58 K) in 18 lowest reported temperatures of growth, against 47 K for guessing, and by 267 K (50%; +255 K) in 8 of decomposition, or 126 K (24%; +37 K) with graphite, against 86 K. Temperatures outside 50 to 650 °C count as those ends, and without graphite 9 of the 15 precursors didn't decompose below 650 °C. Most of the processes that grew the metal burn the ligands of Ru, Rh or Ir, and none confirms the model's growth from a chloride, or of a silicide or an aluminide. The model also missed our pass mark on published processes for Co, Cu, Ni, Pt, W and four nitrides, with no silicide or aluminide among them. They were listed beforehand, but the model was then changed after runs on closely related cycles, and a few weren't calculated. In rev-vdW-DF2 it grew the metal in 13 of 15 that did (7 if every adsorbate crowds every other, and 4 in RPBE), though two of those were only a Cu precursor's own decomposition. The count stayed at 13 until more of nitrogen's steps were added, which made it 14, but that came after these results had been seen, so the gain is no test. It grew the metal in just 2 of 12 more that had been set aside as poorer tests. It grew a conducting nitride in 2 of 10 that did, and only from 450 °C. Of 28 that gave an oxide, another nitride or nothing, it wrongly grew the conductor in 11 (4 with that crowding), and nothing in 14. With O₂ or O₃ as the only co-reactant, all 12 processes of Co, Cu, Ni and W really gave oxides, but it gave the metal in 7. It was off by a mean 122 K (23% of the absolute temperature; +89 K with its sign) in 11 lowest reported temperatures of growth, most of all on the nitrides, against 79 K for guessing their median. In 11 temperatures of decomposition, many only bounds and none on Cu or Ni, it was off by 264 K (51%; +264 K), or 135 K (26%; +84 K) with graphite, against 66 K. Those figures count as 650 °C the 2 that didn't grow below that, and the 7 that didn't decompose (1 with graphite)."], "members": [{"member": "Rh(100)", "note": "None up to 923 K in RPBE. With shared crowding, 498 K. At 275 °C rev-vdW-DF2 favours solid C after Rh(acac)(cod), by 0.49 eV an atom; and RhO2 after O2, by 0.46 eV an atom. The model keeps such atoms on top, for another dose to remove, so a real film may be less pure, or that solid. The precursor's carbon has no sink in the model's main runs, so any that stays shuts the face, and limits the growth by assumption. A lack of deposition by the precursor alone, or a window's upper end, is therefore no sign that it's stable. In the other limit, if its carbon can also become graphite with no barrier, which may be too easy, the precursor alone first goes on depositing at 275 °C in rev-vdW-DF2. Only bare C atoms and chains become graphite, so any other fragments can jam the face, and delay that by over 100 K. RhO2 leaves as fast as its vapour pressure in the model allows at 350 to 425 °C in RPBE. That rate is an upper bound, and the pressure can be several powers of ten off, so any etching, onset or end of growth there is unsure. Up to 400 °C the film is etched as RhO2 in only some functionals (375 to 400 °C in RPBE), so that may be their error. At 375 °C that gas's vapour pressure is about 1e-17 Pa in rev-vdW-DF2, 1e-23 Pa in r²SCAN+rVV10, 1e-18 Pa in optB88-vdW and 1e-5 Pa in RPBE. Near or below the simulated amounts of O*, DFT's layers rebuild the face or react, so their saturation is unsure, and a real face may go on reacting.", "rev-vdW-DF2": 423.0, "r²SCAN+rVV10": 448.0, "optB88-vdW": 423.0}, {"member": "Rh(111)", "note": "None up to 923 K in RPBE. With shared crowding, 648 K. At 275 °C rev-vdW-DF2 favours solid C after Rh(acac)(cod), by 0.79 eV an atom; and RhO2 after O2, by 0.39 eV an atom. The model keeps such atoms on top, for another dose to remove, so a real film may be less pure, or that solid. The precursor's carbon has no sink in the model's main runs, so any that stays shuts the face, and limits the growth by assumption. A lack of deposition by the precursor alone, or a window's upper end, is therefore no sign that it's stable. In the other limit, if its carbon can also become graphite with no barrier, which may be too easy, the precursor alone first goes on depositing at 375 °C in rev-vdW-DF2. Only bare C atoms and chains become graphite, so any other fragments can jam the face, and delay that by over 100 K. RhO2 leaves as fast as its vapour pressure in the model allows at 350 to 400 °C in RPBE. That rate is an upper bound, and the pressure can be several powers of ten off, so any etching, onset or end of growth there is unsure. Up to 400 °C the film is etched as RhO2 in only some functionals (375 to 400 °C in RPBE), so that may be their error. At 375 °C that gas's vapour pressure is about 1e-17 Pa in rev-vdW-DF2, 1e-23 Pa in r²SCAN+rVV10, 1e-18 Pa in optB88-vdW and 1e-5 Pa in RPBE.", "rev-vdW-DF2": 423.0, "r²SCAN+rVV10": 423.0, "optB88-vdW": 423.0}, {"member": "Rh(211)", "note": "None up to 923 K in RPBE. With shared crowding, 448 K. At 275 °C rev-vdW-DF2 favours solid C after Rh(acac)(cod), by 0.93 eV an atom; and RhO2 after O2, by 0.46 eV an atom. The model keeps such atoms on top, for another dose to remove, so a real film may be less pure, or that solid. In the model all sites are alike, and each fragment and top has the best place that was found, so on this face every site can act as the step's edge, and the terraces have no paths of their own. As the precursor lands, a ligand already lets go of much of its hold on the metal, so its binding includes that, and its first barriers aren't those of the whole molecule. Whether a search finds such a form is partly chance, and can make similar precursors' binding differ by over 2 eV. The precursor's carbon has no sink in the model's main runs, so any that stays shuts the face, and limits the growth by assumption. A lack of deposition by the precursor alone, or a window's upper end, is therefore no sign that it's stable. In the other limit, if its carbon can also become graphite with no barrier, which may be too easy, the precursor alone first goes on depositing at 275 °C in rev-vdW-DF2. Only bare C atoms and chains become graphite, so any other fragments can jam the face, and delay that by over 100 K. RhO2 leaves as fast as its vapour pressure in the model allows at 350 to 425 °C in RPBE. That rate is an upper bound, and the pressure can be several powers of ten off, so any etching, onset or end of growth there is unsure. At 50 °C in RPBE the cycles don't settle, but swing, and their mean is given. Such swings need the model's uniform layer, and may not be real. Up to 400 °C the film is etched as RhO2 in only some functionals (375 to 400 °C in RPBE), so that may be their error. At 375 °C that gas's vapour pressure is about 1e-17 Pa in rev-vdW-DF2, 1e-23 Pa in r²SCAN+rVV10, 1e-18 Pa in optB88-vdW and 1e-5 Pa in RPBE. Near or below the simulated amounts of O*, DFT's layers rebuild the face or react, so their saturation is unsure, and a real face may go on reacting.", "rev-vdW-DF2": 423.0, "r²SCAN+rVV10": 448.0, "optB88-vdW": 423.0}], "agreement": {"margin": 25.0, "all methods": {"on_each_member's_sign": {"agree": 3, "disagree": 0}, "on_each_pair's_order": {"agree": 0, "disagree": 0, "too_close_to_tell": 3}}, "r²SCAN+rVV10 against rev-vdW-DF2": {"on_each_member's_sign": {"agree": 3, "disagree": 0}, "on_each_pair's_order": {"agree": 0, "disagree": 0, "too_close_to_tell": 3}, "mean_difference": 16.7, "mean_absolute_difference_as_percent_of_the_mean_size": 3.9, "mean_absolute_difference_in_changes_between_members_as_percent_of_their_mean_size": null}, "optB88-vdW against rev-vdW-DF2": {"on_each_member's_sign": {"agree": 3, "disagree": 0}, "on_each_pair's_order": {"agree": 0, "disagree": 0, "too_close_to_tell": 3}, "mean_difference": 0.0, "mean_absolute_difference_as_percent_of_the_mean_size": 0.0, "mean_absolute_difference_in_changes_between_members_as_percent_of_their_mean_size": null}}}, {"quantity": "the lowest temperature at which one dose of the precursor by itself leaves a C atom a nm² in broken ligands, in K", "methods_and_checks": ["Our own mean-field simulations of thermal ALD on one face of the film, every 25 °C from 50 to 650 °C, with rate constants from plane-wave DFT: rev-vdW-DF2's structures and vibrations, and each functional's single points. Doses are 10 Pa of the precursor for 2 s and 100 Pa of each co-reactant for 10 s. optB88-vdW is close kin to rev-vdW-DF2, and RPBE has no dispersion, which can give a molecule a false barrier to landing. The model has only the film's own surface and buries free carbon only where a quantity says so, so it can miss the decomposition that ends a real window. It assumes that by-products never return, so that an uphill cycle can run, that a dose of Si or B limits itself, and that just one layer of a compound film can react in a cycle, and mixes freely. It also assumes that H and a co-reactant's own species don't crowd the precursor's, though in DFT's layers they do. Many windows rest on that, so a note gives rev-vdW-DF2's value with shared crowding where it differs. Each cycle has its own list of steps, whose choice can change a carbon-bearing precursor's growth hundreds of times, and decide whether there is any. A full layer can jam, since a step's products need their whole size in it, which can give a false lack of growth. Growth can be very sensitive to those sizes: making one residue 7% smaller cut one cycle's a hundredfold, and giving fragments that differ only in H their own sizes, in place of one, moved some onsets by over 200 K, in several functionals alike. Growth counts as the film's where it's near its composition, the precursor doesn't go on depositing with its residues, and no one foreign solid stays favoured, with over one atom a nm² of its foreign elements on the face, through all the doses (in unlimited growth, the precursor's) of the last cycle, or of most of the last ones where they swing. One usually is after some dose, so a real film may be impure. Growth doesn't count as self-limited where a longer dose of the precursor, or of a co-reactant with Al or Zn, was found to raise the deposit steeply, to several layers. All four functionals put every checked deposition from a halide, a carbonyl or RuO4 too far uphill, by about half of its enthalpy's mean size, so a lack of growth, or etching, may be false even where they agree. This model missed our pass mark against published processes (70% of each outcome right, and temperatures within 50 K, better than guessing their median and 75% in order). So did an earlier version, whose cases guided its changes. It ran at its own doses, on flat faces, and is fitted to no case, but wasn't built blind to any. Growth counted, self-limited or not, at any temperature that the paper tried, unless one foreign solid stayed favoured. The figures are rev-vdW-DF2's. Its new cases are too few for a pass. Of 6 processes that grew the metal, it grew it in 3, but all of those are just old cases with one more dose. In 6 that grew an oxide or a nitride, it grew no metal, but nothing else either. For 7 precursors, its temperatures of decomposition were a mean 219 K from the published ones (42% of the absolute temperature; +162 K with its sign), or 120 K (23%; +40 K) if their carbon can become graphite, against 85 K for guessing their median. Many of the published ones are only upper bounds, and one is disputed. On the old cases, which are no test of the changes, it grew the metal in 19 of the 24 that did (RPBE in 4, and rev-vdW-DF2 in 2 if every adsorbate crowds every other), and wrongly in 3 of the 11 that didn't. It was off by 78 K (16%; +58 K) in 18 lowest reported temperatures of growth, against 47 K for guessing, and by 267 K (50%; +255 K) in 8 of decomposition, or 126 K (24%; +37 K) with graphite, against 86 K. Temperatures outside 50 to 650 °C count as those ends, and without graphite 9 of the 15 precursors didn't decompose below 650 °C. Most of the processes that grew the metal burn the ligands of Ru, Rh or Ir, and none confirms the model's growth from a chloride, or of a silicide or an aluminide. The model also missed our pass mark on published processes for Co, Cu, Ni, Pt, W and four nitrides, with no silicide or aluminide among them. They were listed beforehand, but the model was then changed after runs on closely related cycles, and a few weren't calculated. In rev-vdW-DF2 it grew the metal in 13 of 15 that did (7 if every adsorbate crowds every other, and 4 in RPBE), though two of those were only a Cu precursor's own decomposition. The count stayed at 13 until more of nitrogen's steps were added, which made it 14, but that came after these results had been seen, so the gain is no test. It grew the metal in just 2 of 12 more that had been set aside as poorer tests. It grew a conducting nitride in 2 of 10 that did, and only from 450 °C. Of 28 that gave an oxide, another nitride or nothing, it wrongly grew the conductor in 11 (4 with that crowding), and nothing in 14. With O₂ or O₃ as the only co-reactant, all 12 processes of Co, Cu, Ni and W really gave oxides, but it gave the metal in 7. It was off by a mean 122 K (23% of the absolute temperature; +89 K with its sign) in 11 lowest reported temperatures of growth, most of all on the nitrides, against 79 K for guessing their median. In 11 temperatures of decomposition, many only bounds and none on Cu or Ni, it was off by 264 K (51%; +264 K), or 135 K (26%; +84 K) with graphite, against 66 K. Those figures count as 650 °C the 2 that didn't grow below that, and the 7 that didn't decompose (1 with graphite)."], "members": [{"member": "Rh(100)", "note": "None up to 923 K in RPBE. Perhaps lower in rev-vdW-DF2, r²SCAN+rVV10 and optB88-vdW. The precursor's carbon has no sink in the model's main runs, so any that stays shuts the face, and limits the growth by assumption. A lack of deposition by the precursor alone, or a window's upper end, is therefore no sign that it's stable. In the other limit, if its carbon can also become graphite with no barrier, which may be too easy, the precursor alone first goes on depositing at 275 °C in rev-vdW-DF2. Only bare C atoms and chains become graphite, so any other fragments can jam the face, and delay that by over 100 K. Near or below the simulated amounts of O*, DFT's layers rebuild the face or react, so their saturation is unsure, and a real face may go on reacting.", "rev-vdW-DF2": 323.0, "r²SCAN+rVV10": 323.0, "optB88-vdW": 323.0}, {"member": "Rh(111)", "note": "None up to 923 K in RPBE. Perhaps lower in rev-vdW-DF2, r²SCAN+rVV10 and optB88-vdW. The precursor's carbon has no sink in the model's main runs, so any that stays shuts the face, and limits the growth by assumption. A lack of deposition by the precursor alone, or a window's upper end, is therefore no sign that it's stable. In the other limit, if its carbon can also become graphite with no barrier, which may be too easy, the precursor alone first goes on depositing at 375 °C in rev-vdW-DF2. Only bare C atoms and chains become graphite, so any other fragments can jam the face, and delay that by over 100 K.", "rev-vdW-DF2": 323.0, "r²SCAN+rVV10": 323.0, "optB88-vdW": 323.0}, {"member": "Rh(211)", "note": "Perhaps lower in rev-vdW-DF2, r²SCAN+rVV10, optB88-vdW and RPBE. In the model all sites are alike, and each fragment and top has the best place that was found, so on this face every site can act as the step's edge, and the terraces have no paths of their own. As the precursor lands, a ligand already lets go of much of its hold on the metal, so its binding includes that, and its first barriers aren't those of the whole molecule. Whether a search finds such a form is partly chance, and can make similar precursors' binding differ by over 2 eV. The precursor's carbon has no sink in the model's main runs, so any that stays shuts the face, and limits the growth by assumption. A lack of deposition by the precursor alone, or a window's upper end, is therefore no sign that it's stable. In the other limit, if its carbon can also become graphite with no barrier, which may be too easy, the precursor alone first goes on depositing at 275 °C in rev-vdW-DF2. Only bare C atoms and chains become graphite, so any other fragments can jam the face, and delay that by over 100 K. Near or below the simulated amounts of O*, DFT's layers rebuild the face or react, so their saturation is unsure, and a real face may go on reacting.", "rev-vdW-DF2": 323.0, "r²SCAN+rVV10": 323.0, "optB88-vdW": 323.0, "RPBE": 323.0}], "agreement": {"margin": 25.0, "all methods but RPBE": {"on_each_member's_sign": {"agree": 3, "disagree": 0}, "on_each_pair's_order": {"agree": 0, "disagree": 0, "too_close_to_tell": 3}}, "all methods": {"on_each_member's_sign": {"agree": 3, "disagree": 0}, "on_each_pair's_order": {"agree": 0, "disagree": 0, "too_close_to_tell": 3}}, "r²SCAN+rVV10 against rev-vdW-DF2": {"on_each_member's_sign": {"agree": 3, "disagree": 0}, "on_each_pair's_order": {"agree": 0, "disagree": 0, "too_close_to_tell": 3}, "mean_difference": 0.0, "mean_absolute_difference_as_percent_of_the_mean_size": 0.0, "mean_absolute_difference_in_changes_between_members_as_percent_of_their_mean_size": null}, "optB88-vdW against rev-vdW-DF2": {"on_each_member's_sign": {"agree": 3, "disagree": 0}, "on_each_pair's_order": {"agree": 0, "disagree": 0, "too_close_to_tell": 3}, "mean_difference": 0.0, "mean_absolute_difference_as_percent_of_the_mean_size": 0.0, "mean_absolute_difference_in_changes_between_members_as_percent_of_their_mean_size": null}}}, {"quantity": "the lowest temperature at which the precursor by itself goes on depositing if its carbon can also become graphite with no barrier, in K", "methods_and_checks": ["Our own mean-field simulations of thermal ALD on one face of the film, every 25 °C from 50 to 650 °C, with rate constants from plane-wave DFT: rev-vdW-DF2's structures and vibrations, and each functional's single points. Doses are 10 Pa of the precursor for 2 s and 100 Pa of each co-reactant for 10 s. optB88-vdW is close kin to rev-vdW-DF2, and RPBE has no dispersion, which can give a molecule a false barrier to landing. The model has only the film's own surface and buries free carbon only where a quantity says so, so it can miss the decomposition that ends a real window. It assumes that by-products never return, so that an uphill cycle can run, that a dose of Si or B limits itself, and that just one layer of a compound film can react in a cycle, and mixes freely. It also assumes that H and a co-reactant's own species don't crowd the precursor's, though in DFT's layers they do. Many windows rest on that, so a note gives rev-vdW-DF2's value with shared crowding where it differs. Each cycle has its own list of steps, whose choice can change a carbon-bearing precursor's growth hundreds of times, and decide whether there is any. A full layer can jam, since a step's products need their whole size in it, which can give a false lack of growth. Growth can be very sensitive to those sizes: making one residue 7% smaller cut one cycle's a hundredfold, and giving fragments that differ only in H their own sizes, in place of one, moved some onsets by over 200 K, in several functionals alike. Growth counts as the film's where it's near its composition, the precursor doesn't go on depositing with its residues, and no one foreign solid stays favoured, with over one atom a nm² of its foreign elements on the face, through all the doses (in unlimited growth, the precursor's) of the last cycle, or of most of the last ones where they swing. One usually is after some dose, so a real film may be impure. Growth doesn't count as self-limited where a longer dose of the precursor, or of a co-reactant with Al or Zn, was found to raise the deposit steeply, to several layers. All four functionals put every checked deposition from a halide, a carbonyl or RuO4 too far uphill, by about half of its enthalpy's mean size, so a lack of growth, or etching, may be false even where they agree. This model missed our pass mark against published processes (70% of each outcome right, and temperatures within 50 K, better than guessing their median and 75% in order). So did an earlier version, whose cases guided its changes. It ran at its own doses, on flat faces, and is fitted to no case, but wasn't built blind to any. Growth counted, self-limited or not, at any temperature that the paper tried, unless one foreign solid stayed favoured. The figures are rev-vdW-DF2's. Its new cases are too few for a pass. Of 6 processes that grew the metal, it grew it in 3, but all of those are just old cases with one more dose. In 6 that grew an oxide or a nitride, it grew no metal, but nothing else either. For 7 precursors, its temperatures of decomposition were a mean 219 K from the published ones (42% of the absolute temperature; +162 K with its sign), or 120 K (23%; +40 K) if their carbon can become graphite, against 85 K for guessing their median. Many of the published ones are only upper bounds, and one is disputed. On the old cases, which are no test of the changes, it grew the metal in 19 of the 24 that did (RPBE in 4, and rev-vdW-DF2 in 2 if every adsorbate crowds every other), and wrongly in 3 of the 11 that didn't. It was off by 78 K (16%; +58 K) in 18 lowest reported temperatures of growth, against 47 K for guessing, and by 267 K (50%; +255 K) in 8 of decomposition, or 126 K (24%; +37 K) with graphite, against 86 K. Temperatures outside 50 to 650 °C count as those ends, and without graphite 9 of the 15 precursors didn't decompose below 650 °C. Most of the processes that grew the metal burn the ligands of Ru, Rh or Ir, and none confirms the model's growth from a chloride, or of a silicide or an aluminide. The model also missed our pass mark on published processes for Co, Cu, Ni, Pt, W and four nitrides, with no silicide or aluminide among them. They were listed beforehand, but the model was then changed after runs on closely related cycles, and a few weren't calculated. In rev-vdW-DF2 it grew the metal in 13 of 15 that did (7 if every adsorbate crowds every other, and 4 in RPBE), though two of those were only a Cu precursor's own decomposition. The count stayed at 13 until more of nitrogen's steps were added, which made it 14, but that came after these results had been seen, so the gain is no test. It grew the metal in just 2 of 12 more that had been set aside as poorer tests. It grew a conducting nitride in 2 of 10 that did, and only from 450 °C. Of 28 that gave an oxide, another nitride or nothing, it wrongly grew the conductor in 11 (4 with that crowding), and nothing in 14. With O₂ or O₃ as the only co-reactant, all 12 processes of Co, Cu, Ni and W really gave oxides, but it gave the metal in 7. It was off by a mean 122 K (23% of the absolute temperature; +89 K with its sign) in 11 lowest reported temperatures of growth, most of all on the nitrides, against 79 K for guessing their median. In 11 temperatures of decomposition, many only bounds and none on Cu or Ni, it was off by 264 K (51%; +264 K), or 135 K (26%; +84 K) with graphite, against 66 K. Those figures count as 650 °C the 2 that didn't grow below that, and the 7 that didn't decompose (1 with graphite)."], "members": [{"member": "Rh(100)", "note": "No temperature can be given in RPBE. The precursor's carbon has no sink in the model's main runs, so any that stays shuts the face, and limits the growth by assumption. A lack of deposition by the precursor alone, or a window's upper end, is therefore no sign that it's stable. In the other limit, if its carbon can also become graphite with no barrier, which may be too easy, the precursor alone first goes on depositing at 275 °C in rev-vdW-DF2. Only bare C atoms and chains become graphite, so any other fragments can jam the face, and delay that by over 100 K. Near or below the simulated amounts of O*, DFT's layers rebuild the face or react, so their saturation is unsure, and a real face may go on reacting.", "rev-vdW-DF2": 548.0, "r²SCAN+rVV10": 598.0, "optB88-vdW": 548.0}, {"member": "Rh(111)", "note": "No temperature can be given in RPBE. The precursor's carbon has no sink in the model's main runs, so any that stays shuts the face, and limits the growth by assumption. A lack of deposition by the precursor alone, or a window's upper end, is therefore no sign that it's stable. In the other limit, if its carbon can also become graphite with no barrier, which may be too easy, the precursor alone first goes on depositing at 375 °C in rev-vdW-DF2. Only bare C atoms and chains become graphite, so any other fragments can jam the face, and delay that by over 100 K.", "rev-vdW-DF2": 648.0, "r²SCAN+rVV10": 673.0, "optB88-vdW": 723.0}, {"member": "Rh(211)", "note": "No temperature can be given in RPBE. In the model all sites are alike, and each fragment and top has the best place that was found, so on this face every site can act as the step's edge, and the terraces have no paths of their own. As the precursor lands, a ligand already lets go of much of its hold on the metal, so its binding includes that, and its first barriers aren't those of the whole molecule. Whether a search finds such a form is partly chance, and can make similar precursors' binding differ by over 2 eV. The precursor's carbon has no sink in the model's main runs, so any that stays shuts the face, and limits the growth by assumption. A lack of deposition by the precursor alone, or a window's upper end, is therefore no sign that it's stable. In the other limit, if its carbon can also become graphite with no barrier, which may be too easy, the precursor alone first goes on depositing at 275 °C in rev-vdW-DF2. Only bare C atoms and chains become graphite, so any other fragments can jam the face, and delay that by over 100 K. Near or below the simulated amounts of O*, DFT's layers rebuild the face or react, so their saturation is unsure, and a real face may go on reacting.", "rev-vdW-DF2": 548.0, "r²SCAN+rVV10": 623.0, "optB88-vdW": 523.0}], "agreement": {"margin": 25.0, "all methods": {"on_each_member's_sign": {"agree": 3, "disagree": 0}, "on_each_pair's_order": {"agree": 2, "disagree": 0, "too_close_to_tell": 1}}, "r²SCAN+rVV10 against rev-vdW-DF2": {"on_each_member's_sign": {"agree": 3, "disagree": 0}, "on_each_pair's_order": {"agree": 2, "disagree": 0, "too_close_to_tell": 1}, "mean_difference": 50.0, "mean_absolute_difference_as_percent_of_the_mean_size": 8.6, "mean_absolute_difference_in_changes_between_members_as_percent_of_their_mean_size": 50.0}, "optB88-vdW against rev-vdW-DF2": {"on_each_member's_sign": {"agree": 3, "disagree": 0}, "on_each_pair's_order": {"agree": 2, "disagree": 0, "too_close_to_tell": 1}, "mean_difference": 16.7, "mean_absolute_difference_as_percent_of_the_mean_size": 5.7, "mean_absolute_difference_in_changes_between_members_as_percent_of_their_mean_size": 100.0}}}, {"quantity": "the width of the film's window of self-limited growth up to 400 °C, in K (25 for each temperature in it)", "methods_and_checks": ["Our own mean-field simulations of thermal ALD on one face of the film, every 25 °C from 50 to 650 °C, with rate constants from plane-wave DFT: rev-vdW-DF2's structures and vibrations, and each functional's single points. Doses are 10 Pa of the precursor for 2 s and 100 Pa of each co-reactant for 10 s. optB88-vdW is close kin to rev-vdW-DF2, and RPBE has no dispersion, which can give a molecule a false barrier to landing. The model has only the film's own surface and buries free carbon only where a quantity says so, so it can miss the decomposition that ends a real window. It assumes that by-products never return, so that an uphill cycle can run, that a dose of Si or B limits itself, and that just one layer of a compound film can react in a cycle, and mixes freely. It also assumes that H and a co-reactant's own species don't crowd the precursor's, though in DFT's layers they do. Many windows rest on that, so a note gives rev-vdW-DF2's value with shared crowding where it differs. Each cycle has its own list of steps, whose choice can change a carbon-bearing precursor's growth hundreds of times, and decide whether there is any. A full layer can jam, since a step's products need their whole size in it, which can give a false lack of growth. Growth can be very sensitive to those sizes: making one residue 7% smaller cut one cycle's a hundredfold, and giving fragments that differ only in H their own sizes, in place of one, moved some onsets by over 200 K, in several functionals alike. Growth counts as the film's where it's near its composition, the precursor doesn't go on depositing with its residues, and no one foreign solid stays favoured, with over one atom a nm² of its foreign elements on the face, through all the doses (in unlimited growth, the precursor's) of the last cycle, or of most of the last ones where they swing. One usually is after some dose, so a real film may be impure. Growth doesn't count as self-limited where a longer dose of the precursor, or of a co-reactant with Al or Zn, was found to raise the deposit steeply, to several layers. All four functionals put every checked deposition from a halide, a carbonyl or RuO4 too far uphill, by about half of its enthalpy's mean size, so a lack of growth, or etching, may be false even where they agree. This model missed our pass mark against published processes (70% of each outcome right, and temperatures within 50 K, better than guessing their median and 75% in order). So did an earlier version, whose cases guided its changes. It ran at its own doses, on flat faces, and is fitted to no case, but wasn't built blind to any. Growth counted, self-limited or not, at any temperature that the paper tried, unless one foreign solid stayed favoured. The figures are rev-vdW-DF2's. Its new cases are too few for a pass. Of 6 processes that grew the metal, it grew it in 3, but all of those are just old cases with one more dose. In 6 that grew an oxide or a nitride, it grew no metal, but nothing else either. For 7 precursors, its temperatures of decomposition were a mean 219 K from the published ones (42% of the absolute temperature; +162 K with its sign), or 120 K (23%; +40 K) if their carbon can become graphite, against 85 K for guessing their median. Many of the published ones are only upper bounds, and one is disputed. On the old cases, which are no test of the changes, it grew the metal in 19 of the 24 that did (RPBE in 4, and rev-vdW-DF2 in 2 if every adsorbate crowds every other), and wrongly in 3 of the 11 that didn't. It was off by 78 K (16%; +58 K) in 18 lowest reported temperatures of growth, against 47 K for guessing, and by 267 K (50%; +255 K) in 8 of decomposition, or 126 K (24%; +37 K) with graphite, against 86 K. Temperatures outside 50 to 650 °C count as those ends, and without graphite 9 of the 15 precursors didn't decompose below 650 °C. Most of the processes that grew the metal burn the ligands of Ru, Rh or Ir, and none confirms the model's growth from a chloride, or of a silicide or an aluminide. The model also missed our pass mark on published processes for Co, Cu, Ni, Pt, W and four nitrides, with no silicide or aluminide among them. They were listed beforehand, but the model was then changed after runs on closely related cycles, and a few weren't calculated. In rev-vdW-DF2 it grew the metal in 13 of 15 that did (7 if every adsorbate crowds every other, and 4 in RPBE), though two of those were only a Cu precursor's own decomposition. The count stayed at 13 until more of nitrogen's steps were added, which made it 14, but that came after these results had been seen, so the gain is no test. It grew the metal in just 2 of 12 more that had been set aside as poorer tests. It grew a conducting nitride in 2 of 10 that did, and only from 450 °C. Of 28 that gave an oxide, another nitride or nothing, it wrongly grew the conductor in 11 (4 with that crowding), and nothing in 14. With O₂ or O₃ as the only co-reactant, all 12 processes of Co, Cu, Ni and W really gave oxides, but it gave the metal in 7. It was off by a mean 122 K (23% of the absolute temperature; +89 K with its sign) in 11 lowest reported temperatures of growth, most of all on the nitrides, against 79 K for guessing their median. In 11 temperatures of decomposition, many only bounds and none on Cu or Ni, it was off by 264 K (51%; +264 K), or 135 K (26%; +84 K) with graphite, against 66 K. Those figures count as 650 °C the 2 that didn't grow below that, and the 7 that didn't decompose (1 with graphite)."], "members": [{"member": "Rh(100)", "note": "With shared crowding, 200 K. The precursor's own deposition leaves 125 K of rev-vdW-DF2's window if its carbon can also become graphite with no barrier. At 275 °C rev-vdW-DF2 favours solid C after Rh(acac)(cod), by 0.49 eV an atom; and RhO2 after O2, by 0.46 eV an atom. The model keeps such atoms on top, for another dose to remove, so a real film may be less pure, or that solid. The precursor's carbon has no sink in the model's main runs, so any that stays shuts the face, and limits the growth by assumption. A lack of deposition by the precursor alone, or a window's upper end, is therefore no sign that it's stable. In the other limit, if its carbon can also become graphite with no barrier, which may be too easy, the precursor alone first goes on depositing at 275 °C in rev-vdW-DF2. Only bare C atoms and chains become graphite, so any other fragments can jam the face, and delay that by over 100 K. RhO2 leaves as fast as its vapour pressure in the model allows at 350 to 425 °C in RPBE. That rate is an upper bound, and the pressure can be several powers of ten off, so any etching, onset or end of growth there is unsure. Up to 400 °C the film is etched as RhO2 in only some functionals (375 to 400 °C in RPBE), so that may be their error. At 375 °C that gas's vapour pressure is about 1e-17 Pa in rev-vdW-DF2, 1e-23 Pa in r²SCAN+rVV10, 1e-18 Pa in optB88-vdW and 1e-5 Pa in RPBE. Near or below the simulated amounts of O*, DFT's layers rebuild the face or react, so their saturation is unsure, and a real face may go on reacting.", "rev-vdW-DF2": 275.0, "r²SCAN+rVV10": 250.0, "optB88-vdW": 275.0, "RPBE": 0.0}, {"member": "Rh(111)", "note": "With shared crowding, 50 K. The precursor's own deposition leaves 225 K of rev-vdW-DF2's window if its carbon can also become graphite with no barrier. At 275 °C rev-vdW-DF2 favours solid C after Rh(acac)(cod), by 0.79 eV an atom; and RhO2 after O2, by 0.39 eV an atom. The model keeps such atoms on top, for another dose to remove, so a real film may be less pure, or that solid. The precursor's carbon has no sink in the model's main runs, so any that stays shuts the face, and limits the growth by assumption. A lack of deposition by the precursor alone, or a window's upper end, is therefore no sign that it's stable. In the other limit, if its carbon can also become graphite with no barrier, which may be too easy, the precursor alone first goes on depositing at 375 °C in rev-vdW-DF2. Only bare C atoms and chains become graphite, so any other fragments can jam the face, and delay that by over 100 K. RhO2 leaves as fast as its vapour pressure in the model allows at 350 to 400 °C in RPBE. That rate is an upper bound, and the pressure can be several powers of ten off, so any etching, onset or end of growth there is unsure. Up to 400 °C the film is etched as RhO2 in only some functionals (375 to 400 °C in RPBE), so that may be their error. At 375 °C that gas's vapour pressure is about 1e-17 Pa in rev-vdW-DF2, 1e-23 Pa in r²SCAN+rVV10, 1e-18 Pa in optB88-vdW and 1e-5 Pa in RPBE.", "rev-vdW-DF2": 275.0, "r²SCAN+rVV10": 275.0, "optB88-vdW": 275.0, "RPBE": 0.0}, {"member": "Rh(211)", "note": "With shared crowding, 250 K. The precursor's own deposition leaves 125 K of rev-vdW-DF2's window if its carbon can also become graphite with no barrier. At 275 °C rev-vdW-DF2 favours solid C after Rh(acac)(cod), by 0.93 eV an atom; and RhO2 after O2, by 0.46 eV an atom. The model keeps such atoms on top, for another dose to remove, so a real film may be less pure, or that solid. In the model all sites are alike, and each fragment and top has the best place that was found, so on this face every site can act as the step's edge, and the terraces have no paths of their own. As the precursor lands, a ligand already lets go of much of its hold on the metal, so its binding includes that, and its first barriers aren't those of the whole molecule. Whether a search finds such a form is partly chance, and can make similar precursors' binding differ by over 2 eV. The precursor's carbon has no sink in the model's main runs, so any that stays shuts the face, and limits the growth by assumption. A lack of deposition by the precursor alone, or a window's upper end, is therefore no sign that it's stable. In the other limit, if its carbon can also become graphite with no barrier, which may be too easy, the precursor alone first goes on depositing at 275 °C in rev-vdW-DF2. Only bare C atoms and chains become graphite, so any other fragments can jam the face, and delay that by over 100 K. RhO2 leaves as fast as its vapour pressure in the model allows at 350 to 425 °C in RPBE. That rate is an upper bound, and the pressure can be several powers of ten off, so any etching, onset or end of growth there is unsure. At 50 °C in RPBE the cycles don't settle, but swing, and their mean is given. Such swings need the model's uniform layer, and may not be real. Up to 400 °C the film is etched as RhO2 in only some functionals (375 to 400 °C in RPBE), so that may be their error. At 375 °C that gas's vapour pressure is about 1e-17 Pa in rev-vdW-DF2, 1e-23 Pa in r²SCAN+rVV10, 1e-18 Pa in optB88-vdW and 1e-5 Pa in RPBE. Near or below the simulated amounts of O*, DFT's layers rebuild the face or react, so their saturation is unsure, and a real face may go on reacting.", "rev-vdW-DF2": 275.0, "r²SCAN+rVV10": 250.0, "optB88-vdW": 275.0, "RPBE": 0.0}], "agreement": {"margin": 25.0, "all methods but RPBE": {"on_each_member's_sign": {"agree": 3, "disagree": 0}, "on_each_pair's_order": {"agree": 0, "disagree": 0, "too_close_to_tell": 3}}, "all methods": {"on_each_member's_sign": {"agree": 0, "disagree": 0, "too_close_to_tell": 3}, "on_each_pair's_order": {"agree": 0, "disagree": 0, "too_close_to_tell": 3}}, "r²SCAN+rVV10 against rev-vdW-DF2": {"on_each_member's_sign": {"agree": 3, "disagree": 0}, "on_each_pair's_order": {"agree": 0, "disagree": 0, "too_close_to_tell": 3}, "mean_difference": -16.7, "mean_absolute_difference_as_percent_of_the_mean_size": 6.1, "mean_absolute_difference_in_changes_between_members_as_percent_of_their_mean_size": null}, "optB88-vdW against rev-vdW-DF2": {"on_each_member's_sign": {"agree": 3, "disagree": 0}, "on_each_pair's_order": {"agree": 0, "disagree": 0, "too_close_to_tell": 3}, "mean_difference": 0.0, "mean_absolute_difference_as_percent_of_the_mean_size": 0.0, "mean_absolute_difference_in_changes_between_members_as_percent_of_their_mean_size": null}, "RPBE against rev-vdW-DF2": {"on_each_member's_sign": {"agree": 0, "disagree": 0, "too_close_to_tell": 3}, "on_each_pair's_order": {"agree": 0, "disagree": 0, "too_close_to_tell": 3}, "mean_difference": -275.0, "mean_absolute_difference_as_percent_of_the_mean_size": 100.0, "mean_absolute_difference_in_changes_between_members_as_percent_of_their_mean_size": null}}}]}